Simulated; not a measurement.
{"series": "Thermal ALD from Ni(CH2CHCH2)Cp and SiH2Cl2", "what_changes": "the film or its face", "about": "These values are gathered from the members' own records, and the series may have further members that aren't given here. A pair of members is compared in the methods that have both. The methods disagree on it if two put it in opposite orders, each by more than any stated margin, and it's otherwise too close to tell if one is within that margin. Signs are counted likewise. A percentage is null where the mean size is within the margin. Agreement between methods doesn't show that they're right.", "quantities": [{"quantity": "the lowest temperature at which the film grows, limited or not, in K", "methods_and_checks": ["Our own mean-field simulations of thermal ALD on one face of the film, every 25 °C from 50 to 650 °C, with rate constants from plane-wave DFT: rev-vdW-DF2's structures and vibrations, and each functional's single points. Doses are 10 Pa of the precursor for 2 s and 100 Pa of each co-reactant for 10 s. optB88-vdW is close kin to rev-vdW-DF2, and RPBE has no dispersion, which can give a molecule a false barrier to landing. The model has only the film's own surface and buries free carbon only where a quantity says so, so it can miss the decomposition that ends a real window. It assumes that by-products never return, so that an uphill cycle can run, that a dose of Si or B limits itself, and that just one layer of a compound film can react in a cycle, and mixes freely. It also assumes that H and a co-reactant's own species don't crowd the precursor's, though in DFT's layers they do. Many windows rest on that, so a note gives rev-vdW-DF2's value with shared crowding where it differs. Each cycle has its own list of steps, whose choice can change a carbon-bearing precursor's growth hundreds of times, and decide whether there is any. A full layer can jam, since a step's products need their whole size in it, which can give a false lack of growth. Growth can be very sensitive to those sizes: making one residue 7% smaller cut one cycle's a hundredfold, and giving fragments that differ only in H their own sizes, in place of one, moved some onsets by over 200 K, in several functionals alike. Growth counts as the film's where it's near its composition, the precursor doesn't go on depositing with its residues, and no one foreign solid stays favoured, with over one atom a nm² of its foreign elements on the face, through all the doses (in unlimited growth, the precursor's) of the last cycle, or of most of the last ones where they swing. One usually is after some dose, so a real film may be impure. Growth doesn't count as self-limited where a longer dose of the precursor, or of a co-reactant with Al or Zn, was found to raise the deposit steeply, to several layers. All four functionals put every checked deposition from a halide, a carbonyl or RuO4 too far uphill, by about half of its enthalpy's mean size, so a lack of growth, or etching, may be false even where they agree. This model missed our pass mark against published processes (70% of each outcome right, and temperatures within 50 K, better than guessing their median and 75% in order). So did an earlier version, whose cases guided its changes. It ran at its own doses, on flat faces, and is fitted to no case, but wasn't built blind to any. Growth counted, self-limited or not, at any temperature that the paper tried, unless one foreign solid stayed favoured. The figures are rev-vdW-DF2's. Its new cases are too few for a pass. Of 6 processes that grew the metal, it grew it in 3, but all of those are just old cases with one more dose. In 6 that grew an oxide or a nitride, it grew no metal, but nothing else either. For 7 precursors, its temperatures of decomposition were a mean 219 K from the published ones (42% of the absolute temperature; +162 K with its sign), or 120 K (23%; +40 K) if their carbon can become graphite, against 85 K for guessing their median. Many of the published ones are only upper bounds, and one is disputed. On the old cases, which are no test of the changes, it grew the metal in 19 of the 24 that did (RPBE in 4, and rev-vdW-DF2 in 2 if every adsorbate crowds every other), and wrongly in 3 of the 11 that didn't. It was off by 78 K (16%; +58 K) in 18 lowest reported temperatures of growth, against 47 K for guessing, and by 267 K (50%; +255 K) in 8 of decomposition, or 126 K (24%; +37 K) with graphite, against 86 K. Temperatures outside 50 to 650 °C count as those ends, and without graphite 9 of the 15 precursors didn't decompose below 650 °C. Most of the processes that grew the metal burn the ligands of Ru, Rh or Ir, and none confirms the model's growth from a chloride, or of a silicide or an aluminide. The model also missed our pass mark on published processes for Co, Cu, Ni, Pt, W and four nitrides, with no silicide or aluminide among them. They were listed beforehand, but the model was then changed after runs on closely related cycles, and a few weren't calculated. In rev-vdW-DF2 it grew the metal in 13 of 15 that did (7 if every adsorbate crowds every other, and 4 in RPBE), though two of those were only a Cu precursor's own decomposition. The count stayed at 13 until more of nitrogen's steps were added, which made it 14, but that came after these results had been seen, so the gain is no test. It grew the metal in just 2 of 12 more that had been set aside as poorer tests. It grew a conducting nitride in 2 of 10 that did, and only from 450 °C. Of 28 that gave an oxide, another nitride or nothing, it wrongly grew the conductor in 11 (4 with that crowding), and nothing in 14. With O₂ or O₃ as the only co-reactant, all 12 processes of Co, Cu, Ni and W really gave oxides, but it gave the metal in 7. It was off by a mean 122 K (23% of the absolute temperature; +89 K with its sign) in 11 lowest reported temperatures of growth, most of all on the nitrides, against 79 K for guessing their median. In 11 temperatures of decomposition, many only bounds and none on Cu or Ni, it was off by 264 K (51%; +264 K), or 135 K (26%; +84 K) with graphite, against 66 K. Those figures count as 650 °C the 2 that didn't grow below that, and the 7 that didn't decompose (1 with graphite)."], "members": [{"member": "NiSi(010)", "note": "None up to 923 K in rev-vdW-DF2, r²SCAN+rVV10 and optB88-vdW. The cycles already deposit from 423 K in rev-vdW-DF2 (solid C) and 373 K in optB88-vdW (solid C), and only the favouring of that solid keeps this from counting. How much of it would form wasn't calculated. Any metal from the precursor by itself grows at this compound face's rates, though it would soon cover the face, so such growth may be false. As the precursor lands, a ligand already lets go of much of its hold on the metal, so its binding includes that, and its first barriers aren't those of the whole molecule. Whether a search finds such a form is partly chance, and can make similar precursors' binding differ by over 2 eV. The precursor's carbon has no sink in the model's main runs, so any that stays shuts the face, and limits the growth by assumption. A lack of deposition by the precursor alone, or a window's upper end, is therefore no sign that it's stable. In the other limit, if its carbon can also become graphite with no barrier, which may be too easy, the precursor alone first goes on depositing at 175 °C in rev-vdW-DF2. Only bare C atoms and chains become graphite, so any other fragments can jam the face, and delay that by over 100 K. Growth counts as self-limited at 300 to 325 and 425 to 475 °C in RPBE, though it's unlimited at a lower temperature. Only thresholds tell the two apart, so it may still rise in step with the dose. At 50 °C in rev-vdW-DF2, where no growth is given, Ni starts to deposit within 200 more cycles, though perhaps not as the pure film. A functional was run so long at one temperature at most, so growth may start late at others too. In rev-vdW-DF2 at 375 to 400 °C a dose converts or removes nearly all of the main solid in the one layer within reach, so with a deeper reach it might go on. Near or below the simulated amounts of Ni*, DFT's layers rebuild the face or react, so their saturation is unsure, and a real face may go on reacting."}, {"member": "NiSi(111)", "note": "None up to 923 K in rev-vdW-DF2, r²SCAN+rVV10, optB88-vdW and RPBE. The precursor's carbon has no sink in the model's main runs, so any that stays shuts the face, and limits the growth by assumption. A lack of deposition by the precursor alone, or a window's upper end, is therefore no sign that it's stable. In the other limit, if its carbon can also become graphite with no barrier, which may be too easy, the precursor alone still stops up to 650 °C in rev-vdW-DF2. Other residues, or fragments that don't reach bare C, can still shut the face, so that is no sign of stability either. "}, {"member": "NiSi₂(111)", "note": "None up to 923 K in r²SCAN+rVV10 and RPBE. How much of it would form wasn't calculated. Any metal from the precursor by itself grows at this compound face's rates, though it would soon cover the face, so such growth may be false. The precursor's carbon has no sink in the model's main runs, so any that stays shuts the face, and limits the growth by assumption. A lack of deposition by the precursor alone, or a window's upper end, is therefore no sign that it's stable. In the other limit, if its carbon can also become graphite with no barrier, which may be too easy, the precursor alone first goes on depositing at 550 °C in rev-vdW-DF2. Only bare C atoms and chains become graphite, so any other fragments can jam the face, and delay that by over 100 K. Near or below the simulated amounts of Cl*, DFT's layers rebuild the face or react, so their saturation is unsure, and a real face may go on reacting.", "rev-vdW-DF2": 923.0, "optB88-vdW": 923.0}, {"member": "δ-Ni₂Si(100)", "note": "None up to 923 K in rev-vdW-DF2, r²SCAN+rVV10, optB88-vdW and RPBE. Any metal from the precursor by itself grows at this compound face's rates, though it would soon cover the face, so such growth may be false. As the precursor lands, a ligand already lets go of much of its hold on the metal, so its binding includes that, and its first barriers aren't those of the whole molecule. Whether a search finds such a form is partly chance, and can make similar precursors' binding differ by over 2 eV. The precursor's carbon has no sink in the model's main runs, so any that stays shuts the face, and limits the growth by assumption. A lack of deposition by the precursor alone, or a window's upper end, is therefore no sign that it's stable. In the other limit, if its carbon can also become graphite with no barrier, which may be too easy, the precursor alone first goes on depositing at 475 °C in rev-vdW-DF2. Only bare C atoms and chains become graphite, so any other fragments can jam the face, and delay that by over 100 K. "}]}, {"quantity": "the lowest temperature at which the precursor by itself goes on depositing its metal, or a carbide, nitride, oxide or phosphide of it, in K", "methods_and_checks": ["Our own mean-field simulations of thermal ALD on one face of the film, every 25 °C from 50 to 650 °C, with rate constants from plane-wave DFT: rev-vdW-DF2's structures and vibrations, and each functional's single points. Doses are 10 Pa of the precursor for 2 s and 100 Pa of each co-reactant for 10 s. optB88-vdW is close kin to rev-vdW-DF2, and RPBE has no dispersion, which can give a molecule a false barrier to landing. The model has only the film's own surface and buries free carbon only where a quantity says so, so it can miss the decomposition that ends a real window. It assumes that by-products never return, so that an uphill cycle can run, that a dose of Si or B limits itself, and that just one layer of a compound film can react in a cycle, and mixes freely. It also assumes that H and a co-reactant's own species don't crowd the precursor's, though in DFT's layers they do. Many windows rest on that, so a note gives rev-vdW-DF2's value with shared crowding where it differs. Each cycle has its own list of steps, whose choice can change a carbon-bearing precursor's growth hundreds of times, and decide whether there is any. A full layer can jam, since a step's products need their whole size in it, which can give a false lack of growth. Growth can be very sensitive to those sizes: making one residue 7% smaller cut one cycle's a hundredfold, and giving fragments that differ only in H their own sizes, in place of one, moved some onsets by over 200 K, in several functionals alike. Growth counts as the film's where it's near its composition, the precursor doesn't go on depositing with its residues, and no one foreign solid stays favoured, with over one atom a nm² of its foreign elements on the face, through all the doses (in unlimited growth, the precursor's) of the last cycle, or of most of the last ones where they swing. One usually is after some dose, so a real film may be impure. Growth doesn't count as self-limited where a longer dose of the precursor, or of a co-reactant with Al or Zn, was found to raise the deposit steeply, to several layers. All four functionals put every checked deposition from a halide, a carbonyl or RuO4 too far uphill, by about half of its enthalpy's mean size, so a lack of growth, or etching, may be false even where they agree. This model missed our pass mark against published processes (70% of each outcome right, and temperatures within 50 K, better than guessing their median and 75% in order). So did an earlier version, whose cases guided its changes. It ran at its own doses, on flat faces, and is fitted to no case, but wasn't built blind to any. Growth counted, self-limited or not, at any temperature that the paper tried, unless one foreign solid stayed favoured. The figures are rev-vdW-DF2's. Its new cases are too few for a pass. Of 6 processes that grew the metal, it grew it in 3, but all of those are just old cases with one more dose. In 6 that grew an oxide or a nitride, it grew no metal, but nothing else either. For 7 precursors, its temperatures of decomposition were a mean 219 K from the published ones (42% of the absolute temperature; +162 K with its sign), or 120 K (23%; +40 K) if their carbon can become graphite, against 85 K for guessing their median. Many of the published ones are only upper bounds, and one is disputed. On the old cases, which are no test of the changes, it grew the metal in 19 of the 24 that did (RPBE in 4, and rev-vdW-DF2 in 2 if every adsorbate crowds every other), and wrongly in 3 of the 11 that didn't. It was off by 78 K (16%; +58 K) in 18 lowest reported temperatures of growth, against 47 K for guessing, and by 267 K (50%; +255 K) in 8 of decomposition, or 126 K (24%; +37 K) with graphite, against 86 K. Temperatures outside 50 to 650 °C count as those ends, and without graphite 9 of the 15 precursors didn't decompose below 650 °C. Most of the processes that grew the metal burn the ligands of Ru, Rh or Ir, and none confirms the model's growth from a chloride, or of a silicide or an aluminide. The model also missed our pass mark on published processes for Co, Cu, Ni, Pt, W and four nitrides, with no silicide or aluminide among them. They were listed beforehand, but the model was then changed after runs on closely related cycles, and a few weren't calculated. In rev-vdW-DF2 it grew the metal in 13 of 15 that did (7 if every adsorbate crowds every other, and 4 in RPBE), though two of those were only a Cu precursor's own decomposition. The count stayed at 13 until more of nitrogen's steps were added, which made it 14, but that came after these results had been seen, so the gain is no test. It grew the metal in just 2 of 12 more that had been set aside as poorer tests. It grew a conducting nitride in 2 of 10 that did, and only from 450 °C. Of 28 that gave an oxide, another nitride or nothing, it wrongly grew the conductor in 11 (4 with that crowding), and nothing in 14. With O₂ or O₃ as the only co-reactant, all 12 processes of Co, Cu, Ni and W really gave oxides, but it gave the metal in 7. It was off by a mean 122 K (23% of the absolute temperature; +89 K with its sign) in 11 lowest reported temperatures of growth, most of all on the nitrides, against 79 K for guessing their median. In 11 temperatures of decomposition, many only bounds and none on Cu or Ni, it was off by 264 K (51%; +264 K), or 135 K (26%; +84 K) with graphite, against 66 K. Those figures count as 650 °C the 2 that didn't grow below that, and the 7 that didn't decompose (1 with graphite)."], "members": [{"member": "NiSi(010)", "note": "With shared crowding, 598 K. Any metal from the precursor by itself grows at this compound face's rates, though it would soon cover the face, so such growth may be false. As the precursor lands, a ligand already lets go of much of its hold on the metal, so its binding includes that, and its first barriers aren't those of the whole molecule. Whether a search finds such a form is partly chance, and can make similar precursors' binding differ by over 2 eV. The precursor's carbon has no sink in the model's main runs, so any that stays shuts the face, and limits the growth by assumption. A lack of deposition by the precursor alone, or a window's upper end, is therefore no sign that it's stable. In the other limit, if its carbon can also become graphite with no barrier, which may be too easy, the precursor alone first goes on depositing at 175 °C in rev-vdW-DF2. Only bare C atoms and chains become graphite, so any other fragments can jam the face, and delay that by over 100 K. Near or below the simulated amounts of Ni*, DFT's layers rebuild the face or react, so their saturation is unsure, and a real face may go on reacting.", "rev-vdW-DF2": 798.0, "r²SCAN+rVV10": 873.0, "optB88-vdW": 773.0, "RPBE": 548.0}, {"member": "NiSi(111)", "note": "No temperature can be given in rev-vdW-DF2, r²SCAN+rVV10, optB88-vdW and RPBE. The precursor's carbon has no sink in the model's main runs, so any that stays shuts the face, and limits the growth by assumption. A lack of deposition by the precursor alone, or a window's upper end, is therefore no sign that it's stable. In the other limit, if its carbon can also become graphite with no barrier, which may be too easy, the precursor alone still stops up to 650 °C in rev-vdW-DF2. Other residues, or fragments that don't reach bare C, can still shut the face, so that is no sign of stability either."}, {"member": "NiSi₂(111)", "note": "No temperature can be given in RPBE. With shared crowding, 823 K. Any metal from the precursor by itself grows at this compound face's rates, though it would soon cover the face, so such growth may be false. The precursor's carbon has no sink in the model's main runs, so any that stays shuts the face, and limits the growth by assumption. A lack of deposition by the precursor alone, or a window's upper end, is therefore no sign that it's stable. In the other limit, if its carbon can also become graphite with no barrier, which may be too easy, the precursor alone first goes on depositing at 550 °C in rev-vdW-DF2. Only bare C atoms and chains become graphite, so any other fragments can jam the face, and delay that by over 100 K.", "rev-vdW-DF2": 873.0, "r²SCAN+rVV10": 898.0, "optB88-vdW": 873.0}, {"member": "δ-Ni₂Si(100)", "note": "No temperature can be given in rev-vdW-DF2, optB88-vdW and RPBE. With shared crowding, 673 K. Any metal from the precursor by itself grows at this compound face's rates, though it would soon cover the face, so such growth may be false. As the precursor lands, a ligand already lets go of much of its hold on the metal, so its binding includes that, and its first barriers aren't those of the whole molecule. Whether a search finds such a form is partly chance, and can make similar precursors' binding differ by over 2 eV. The precursor's carbon has no sink in the model's main runs, so any that stays shuts the face, and limits the growth by assumption. A lack of deposition by the precursor alone, or a window's upper end, is therefore no sign that it's stable. In the other limit, if its carbon can also become graphite with no barrier, which may be too easy, the precursor alone first goes on depositing at 475 °C in rev-vdW-DF2. Only bare C atoms and chains become graphite, so any other fragments can jam the face, and delay that by over 100 K.", "r²SCAN+rVV10": 873.0}], "agreement": {"margin": 25.0, "all methods but RPBE": {"on_each_member's_sign": {"agree": 2, "disagree": 0}, "on_each_pair's_order": {"agree": 0, "disagree": 0, "too_close_to_tell": 1}}, "all methods": {"on_each_member's_sign": {"agree": 2, "disagree": 0}, "on_each_pair's_order": {"agree": 0, "disagree": 0, "too_close_to_tell": 1}}, "rev-vdW-DF2 against r²SCAN+rVV10": {"on_each_member's_sign": {"agree": 2, "disagree": 0}, "on_each_pair's_order": {"agree": 0, "disagree": 0, "too_close_to_tell": 1}, "mean_difference": -50.0, "mean_absolute_difference_as_percent_of_the_mean_size": 5.6, "mean_absolute_difference_in_changes_between_members_as_percent_of_their_mean_size": null}, "optB88-vdW against r²SCAN+rVV10": {"on_each_member's_sign": {"agree": 2, "disagree": 0}, "on_each_pair's_order": {"agree": 0, "disagree": 0, "too_close_to_tell": 1}, "mean_difference": -62.5, "mean_absolute_difference_as_percent_of_the_mean_size": 7.1, "mean_absolute_difference_in_changes_between_members_as_percent_of_their_mean_size": null}}}, {"quantity": "the lowest temperature at which one dose of the precursor by itself leaves a C atom a nm² in broken ligands, in K", "methods_and_checks": ["Our own mean-field simulations of thermal ALD on one face of the film, every 25 °C from 50 to 650 °C, with rate constants from plane-wave DFT: rev-vdW-DF2's structures and vibrations, and each functional's single points. Doses are 10 Pa of the precursor for 2 s and 100 Pa of each co-reactant for 10 s. optB88-vdW is close kin to rev-vdW-DF2, and RPBE has no dispersion, which can give a molecule a false barrier to landing. The model has only the film's own surface and buries free carbon only where a quantity says so, so it can miss the decomposition that ends a real window. It assumes that by-products never return, so that an uphill cycle can run, that a dose of Si or B limits itself, and that just one layer of a compound film can react in a cycle, and mixes freely. It also assumes that H and a co-reactant's own species don't crowd the precursor's, though in DFT's layers they do. Many windows rest on that, so a note gives rev-vdW-DF2's value with shared crowding where it differs. Each cycle has its own list of steps, whose choice can change a carbon-bearing precursor's growth hundreds of times, and decide whether there is any. A full layer can jam, since a step's products need their whole size in it, which can give a false lack of growth. Growth can be very sensitive to those sizes: making one residue 7% smaller cut one cycle's a hundredfold, and giving fragments that differ only in H their own sizes, in place of one, moved some onsets by over 200 K, in several functionals alike. Growth counts as the film's where it's near its composition, the precursor doesn't go on depositing with its residues, and no one foreign solid stays favoured, with over one atom a nm² of its foreign elements on the face, through all the doses (in unlimited growth, the precursor's) of the last cycle, or of most of the last ones where they swing. One usually is after some dose, so a real film may be impure. Growth doesn't count as self-limited where a longer dose of the precursor, or of a co-reactant with Al or Zn, was found to raise the deposit steeply, to several layers. All four functionals put every checked deposition from a halide, a carbonyl or RuO4 too far uphill, by about half of its enthalpy's mean size, so a lack of growth, or etching, may be false even where they agree. This model missed our pass mark against published processes (70% of each outcome right, and temperatures within 50 K, better than guessing their median and 75% in order). So did an earlier version, whose cases guided its changes. It ran at its own doses, on flat faces, and is fitted to no case, but wasn't built blind to any. Growth counted, self-limited or not, at any temperature that the paper tried, unless one foreign solid stayed favoured. The figures are rev-vdW-DF2's. Its new cases are too few for a pass. Of 6 processes that grew the metal, it grew it in 3, but all of those are just old cases with one more dose. In 6 that grew an oxide or a nitride, it grew no metal, but nothing else either. For 7 precursors, its temperatures of decomposition were a mean 219 K from the published ones (42% of the absolute temperature; +162 K with its sign), or 120 K (23%; +40 K) if their carbon can become graphite, against 85 K for guessing their median. Many of the published ones are only upper bounds, and one is disputed. On the old cases, which are no test of the changes, it grew the metal in 19 of the 24 that did (RPBE in 4, and rev-vdW-DF2 in 2 if every adsorbate crowds every other), and wrongly in 3 of the 11 that didn't. It was off by 78 K (16%; +58 K) in 18 lowest reported temperatures of growth, against 47 K for guessing, and by 267 K (50%; +255 K) in 8 of decomposition, or 126 K (24%; +37 K) with graphite, against 86 K. Temperatures outside 50 to 650 °C count as those ends, and without graphite 9 of the 15 precursors didn't decompose below 650 °C. Most of the processes that grew the metal burn the ligands of Ru, Rh or Ir, and none confirms the model's growth from a chloride, or of a silicide or an aluminide. The model also missed our pass mark on published processes for Co, Cu, Ni, Pt, W and four nitrides, with no silicide or aluminide among them. They were listed beforehand, but the model was then changed after runs on closely related cycles, and a few weren't calculated. In rev-vdW-DF2 it grew the metal in 13 of 15 that did (7 if every adsorbate crowds every other, and 4 in RPBE), though two of those were only a Cu precursor's own decomposition. The count stayed at 13 until more of nitrogen's steps were added, which made it 14, but that came after these results had been seen, so the gain is no test. It grew the metal in just 2 of 12 more that had been set aside as poorer tests. It grew a conducting nitride in 2 of 10 that did, and only from 450 °C. Of 28 that gave an oxide, another nitride or nothing, it wrongly grew the conductor in 11 (4 with that crowding), and nothing in 14. With O₂ or O₃ as the only co-reactant, all 12 processes of Co, Cu, Ni and W really gave oxides, but it gave the metal in 7. It was off by a mean 122 K (23% of the absolute temperature; +89 K with its sign) in 11 lowest reported temperatures of growth, most of all on the nitrides, against 79 K for guessing their median. In 11 temperatures of decomposition, many only bounds and none on Cu or Ni, it was off by 264 K (51%; +264 K), or 135 K (26%; +84 K) with graphite, against 66 K. Those figures count as 650 °C the 2 that didn't grow below that, and the 7 that didn't decompose (1 with graphite)."], "members": [{"member": "NiSi(010)", "note": "Perhaps lower in rev-vdW-DF2, r²SCAN+rVV10, optB88-vdW and RPBE. With shared crowding, 348 K. Any metal from the precursor by itself grows at this compound face's rates, though it would soon cover the face, so such growth may be false. As the precursor lands, a ligand already lets go of much of its hold on the metal, so its binding includes that, and its first barriers aren't those of the whole molecule. Whether a search finds such a form is partly chance, and can make similar precursors' binding differ by over 2 eV. The precursor's carbon has no sink in the model's main runs, so any that stays shuts the face, and limits the growth by assumption. A lack of deposition by the precursor alone, or a window's upper end, is therefore no sign that it's stable. In the other limit, if its carbon can also become graphite with no barrier, which may be too easy, the precursor alone first goes on depositing at 175 °C in rev-vdW-DF2. Only bare C atoms and chains become graphite, so any other fragments can jam the face, and delay that by over 100 K. Near or below the simulated amounts of Ni*, DFT's layers rebuild the face or react, so their saturation is unsure, and a real face may go on reacting.", "rev-vdW-DF2": 323.0, "r²SCAN+rVV10": 323.0, "optB88-vdW": 323.0, "RPBE": 323.0}, {"member": "NiSi(111)", "note": "Perhaps lower in rev-vdW-DF2, r²SCAN+rVV10 and optB88-vdW. With shared crowding, 473 K. The precursor's carbon has no sink in the model's main runs, so any that stays shuts the face, and limits the growth by assumption. A lack of deposition by the precursor alone, or a window's upper end, is therefore no sign that it's stable. In the other limit, if its carbon can also become graphite with no barrier, which may be too easy, the precursor alone still stops up to 650 °C in rev-vdW-DF2. Other residues, or fragments that don't reach bare C, can still shut the face, so that is no sign of stability either.", "rev-vdW-DF2": 323.0, "r²SCAN+rVV10": 323.0, "optB88-vdW": 323.0, "RPBE": 448.0}, {"member": "NiSi₂(111)", "note": "Perhaps lower in rev-vdW-DF2, r²SCAN+rVV10, optB88-vdW and RPBE. With shared crowding, 448 K. Any metal from the precursor by itself grows at this compound face's rates, though it would soon cover the face, so such growth may be false. The precursor's carbon has no sink in the model's main runs, so any that stays shuts the face, and limits the growth by assumption. A lack of deposition by the precursor alone, or a window's upper end, is therefore no sign that it's stable. In the other limit, if its carbon can also become graphite with no barrier, which may be too easy, the precursor alone first goes on depositing at 550 °C in rev-vdW-DF2. Only bare C atoms and chains become graphite, so any other fragments can jam the face, and delay that by over 100 K.", "rev-vdW-DF2": 323.0, "r²SCAN+rVV10": 323.0, "optB88-vdW": 323.0, "RPBE": 323.0}, {"member": "δ-Ni₂Si(100)", "note": "Perhaps lower in rev-vdW-DF2, r²SCAN+rVV10, optB88-vdW and RPBE. Any metal from the precursor by itself grows at this compound face's rates, though it would soon cover the face, so such growth may be false. As the precursor lands, a ligand already lets go of much of its hold on the metal, so its binding includes that, and its first barriers aren't those of the whole molecule. Whether a search finds such a form is partly chance, and can make similar precursors' binding differ by over 2 eV. The precursor's carbon has no sink in the model's main runs, so any that stays shuts the face, and limits the growth by assumption. A lack of deposition by the precursor alone, or a window's upper end, is therefore no sign that it's stable. In the other limit, if its carbon can also become graphite with no barrier, which may be too easy, the precursor alone first goes on depositing at 475 °C in rev-vdW-DF2. Only bare C atoms and chains become graphite, so any other fragments can jam the face, and delay that by over 100 K.", "rev-vdW-DF2": 323.0, "r²SCAN+rVV10": 323.0, "optB88-vdW": 323.0, "RPBE": 323.0}], "agreement": {"margin": 25.0, "all methods but RPBE": {"on_each_member's_sign": {"agree": 4, "disagree": 0}, "on_each_pair's_order": {"agree": 0, "disagree": 0, "too_close_to_tell": 6}}, "all methods": {"on_each_member's_sign": {"agree": 4, "disagree": 0}, "on_each_pair's_order": {"agree": 0, "disagree": 0, "too_close_to_tell": 6}}, "r²SCAN+rVV10 against rev-vdW-DF2": {"on_each_member's_sign": {"agree": 4, "disagree": 0}, "on_each_pair's_order": {"agree": 0, "disagree": 0, "too_close_to_tell": 6}, "mean_difference": 0.0, "mean_absolute_difference_as_percent_of_the_mean_size": 0.0, "mean_absolute_difference_in_changes_between_members_as_percent_of_their_mean_size": null}, "optB88-vdW against rev-vdW-DF2": {"on_each_member's_sign": {"agree": 4, "disagree": 0}, "on_each_pair's_order": {"agree": 0, "disagree": 0, "too_close_to_tell": 6}, "mean_difference": 0.0, "mean_absolute_difference_as_percent_of_the_mean_size": 0.0, "mean_absolute_difference_in_changes_between_members_as_percent_of_their_mean_size": null}, "RPBE against rev-vdW-DF2": {"on_each_member's_sign": {"agree": 4, "disagree": 0}, "on_each_pair's_order": {"agree": 0, "disagree": 0, "too_close_to_tell": 6}, "mean_difference": 31.2, "mean_absolute_difference_as_percent_of_the_mean_size": 9.7, "mean_absolute_difference_in_changes_between_members_as_percent_of_their_mean_size": null}}}, {"quantity": "the lowest temperature at which the precursor by itself goes on depositing if its carbon can also become graphite with no barrier, in K", "methods_and_checks": ["Our own mean-field simulations of thermal ALD on one face of the film, every 25 °C from 50 to 650 °C, with rate constants from plane-wave DFT: rev-vdW-DF2's structures and vibrations, and each functional's single points. Doses are 10 Pa of the precursor for 2 s and 100 Pa of each co-reactant for 10 s. optB88-vdW is close kin to rev-vdW-DF2, and RPBE has no dispersion, which can give a molecule a false barrier to landing. The model has only the film's own surface and buries free carbon only where a quantity says so, so it can miss the decomposition that ends a real window. It assumes that by-products never return, so that an uphill cycle can run, that a dose of Si or B limits itself, and that just one layer of a compound film can react in a cycle, and mixes freely. It also assumes that H and a co-reactant's own species don't crowd the precursor's, though in DFT's layers they do. Many windows rest on that, so a note gives rev-vdW-DF2's value with shared crowding where it differs. Each cycle has its own list of steps, whose choice can change a carbon-bearing precursor's growth hundreds of times, and decide whether there is any. A full layer can jam, since a step's products need their whole size in it, which can give a false lack of growth. Growth can be very sensitive to those sizes: making one residue 7% smaller cut one cycle's a hundredfold, and giving fragments that differ only in H their own sizes, in place of one, moved some onsets by over 200 K, in several functionals alike. Growth counts as the film's where it's near its composition, the precursor doesn't go on depositing with its residues, and no one foreign solid stays favoured, with over one atom a nm² of its foreign elements on the face, through all the doses (in unlimited growth, the precursor's) of the last cycle, or of most of the last ones where they swing. One usually is after some dose, so a real film may be impure. Growth doesn't count as self-limited where a longer dose of the precursor, or of a co-reactant with Al or Zn, was found to raise the deposit steeply, to several layers. All four functionals put every checked deposition from a halide, a carbonyl or RuO4 too far uphill, by about half of its enthalpy's mean size, so a lack of growth, or etching, may be false even where they agree. This model missed our pass mark against published processes (70% of each outcome right, and temperatures within 50 K, better than guessing their median and 75% in order). So did an earlier version, whose cases guided its changes. It ran at its own doses, on flat faces, and is fitted to no case, but wasn't built blind to any. Growth counted, self-limited or not, at any temperature that the paper tried, unless one foreign solid stayed favoured. The figures are rev-vdW-DF2's. Its new cases are too few for a pass. Of 6 processes that grew the metal, it grew it in 3, but all of those are just old cases with one more dose. In 6 that grew an oxide or a nitride, it grew no metal, but nothing else either. For 7 precursors, its temperatures of decomposition were a mean 219 K from the published ones (42% of the absolute temperature; +162 K with its sign), or 120 K (23%; +40 K) if their carbon can become graphite, against 85 K for guessing their median. Many of the published ones are only upper bounds, and one is disputed. On the old cases, which are no test of the changes, it grew the metal in 19 of the 24 that did (RPBE in 4, and rev-vdW-DF2 in 2 if every adsorbate crowds every other), and wrongly in 3 of the 11 that didn't. It was off by 78 K (16%; +58 K) in 18 lowest reported temperatures of growth, against 47 K for guessing, and by 267 K (50%; +255 K) in 8 of decomposition, or 126 K (24%; +37 K) with graphite, against 86 K. Temperatures outside 50 to 650 °C count as those ends, and without graphite 9 of the 15 precursors didn't decompose below 650 °C. Most of the processes that grew the metal burn the ligands of Ru, Rh or Ir, and none confirms the model's growth from a chloride, or of a silicide or an aluminide. The model also missed our pass mark on published processes for Co, Cu, Ni, Pt, W and four nitrides, with no silicide or aluminide among them. They were listed beforehand, but the model was then changed after runs on closely related cycles, and a few weren't calculated. In rev-vdW-DF2 it grew the metal in 13 of 15 that did (7 if every adsorbate crowds every other, and 4 in RPBE), though two of those were only a Cu precursor's own decomposition. The count stayed at 13 until more of nitrogen's steps were added, which made it 14, but that came after these results had been seen, so the gain is no test. It grew the metal in just 2 of 12 more that had been set aside as poorer tests. It grew a conducting nitride in 2 of 10 that did, and only from 450 °C. Of 28 that gave an oxide, another nitride or nothing, it wrongly grew the conductor in 11 (4 with that crowding), and nothing in 14. With O₂ or O₃ as the only co-reactant, all 12 processes of Co, Cu, Ni and W really gave oxides, but it gave the metal in 7. It was off by a mean 122 K (23% of the absolute temperature; +89 K with its sign) in 11 lowest reported temperatures of growth, most of all on the nitrides, against 79 K for guessing their median. In 11 temperatures of decomposition, many only bounds and none on Cu or Ni, it was off by 264 K (51%; +264 K), or 135 K (26%; +84 K) with graphite, against 66 K. Those figures count as 650 °C the 2 that didn't grow below that, and the 7 that didn't decompose (1 with graphite)."], "members": [{"member": "NiSi(010)", "note": "With shared crowding, 523 K. Any metal from the precursor by itself grows at this compound face's rates, though it would soon cover the face, so such growth may be false. As the precursor lands, a ligand already lets go of much of its hold on the metal, so its binding includes that, and its first barriers aren't those of the whole molecule. Whether a search finds such a form is partly chance, and can make similar precursors' binding differ by over 2 eV. The precursor's carbon has no sink in the model's main runs, so any that stays shuts the face, and limits the growth by assumption. A lack of deposition by the precursor alone, or a window's upper end, is therefore no sign that it's stable. In the other limit, if its carbon can also become graphite with no barrier, which may be too easy, the precursor alone first goes on depositing at 175 °C in rev-vdW-DF2. Only bare C atoms and chains become graphite, so any other fragments can jam the face, and delay that by over 100 K. Near or below the simulated amounts of Ni*, DFT's layers rebuild the face or react, so their saturation is unsure, and a real face may go on reacting.", "rev-vdW-DF2": 448.0, "r²SCAN+rVV10": 473.0, "optB88-vdW": 473.0, "RPBE": 498.0}, {"member": "NiSi(111)", "note": "No temperature can be given in rev-vdW-DF2, r²SCAN+rVV10 and optB88-vdW. With shared crowding, 923 K. The precursor's carbon has no sink in the model's main runs, so any that stays shuts the face, and limits the growth by assumption. A lack of deposition by the precursor alone, or a window's upper end, is therefore no sign that it's stable. In the other limit, if its carbon can also become graphite with no barrier, which may be too easy, the precursor alone still stops up to 650 °C in rev-vdW-DF2. Other residues, or fragments that don't reach bare C, can still shut the face, so that is no sign of stability either.", "RPBE": 923.0}, {"member": "NiSi₂(111)", "note": "No temperature can be given in RPBE. Any metal from the precursor by itself grows at this compound face's rates, though it would soon cover the face, so such growth may be false. The precursor's carbon has no sink in the model's main runs, so any that stays shuts the face, and limits the growth by assumption. A lack of deposition by the precursor alone, or a window's upper end, is therefore no sign that it's stable. In the other limit, if its carbon can also become graphite with no barrier, which may be too easy, the precursor alone first goes on depositing at 550 °C in rev-vdW-DF2. Only bare C atoms and chains become graphite, so any other fragments can jam the face, and delay that by over 100 K.", "rev-vdW-DF2": 823.0, "r²SCAN+rVV10": 873.0, "optB88-vdW": 848.0}, {"member": "δ-Ni₂Si(100)", "note": "With shared crowding, 673 K. Any metal from the precursor by itself grows at this compound face's rates, though it would soon cover the face, so such growth may be false. As the precursor lands, a ligand already lets go of much of its hold on the metal, so its binding includes that, and its first barriers aren't those of the whole molecule. Whether a search finds such a form is partly chance, and can make similar precursors' binding differ by over 2 eV. The precursor's carbon has no sink in the model's main runs, so any that stays shuts the face, and limits the growth by assumption. A lack of deposition by the precursor alone, or a window's upper end, is therefore no sign that it's stable. In the other limit, if its carbon can also become graphite with no barrier, which may be too easy, the precursor alone first goes on depositing at 475 °C in rev-vdW-DF2. Only bare C atoms and chains become graphite, so any other fragments can jam the face, and delay that by over 100 K.", "rev-vdW-DF2": 748.0, "r²SCAN+rVV10": 773.0, "optB88-vdW": 748.0, "RPBE": 748.0}], "agreement": {"margin": 25.0, "all methods but RPBE": {"on_each_member's_sign": {"agree": 3, "disagree": 0}, "on_each_pair's_order": {"agree": 3, "disagree": 0}}, "all methods": {"on_each_member's_sign": {"agree": 3, "disagree": 0}, "on_each_pair's_order": {"agree": 3, "disagree": 0}}, "r²SCAN+rVV10 against rev-vdW-DF2": {"on_each_member's_sign": {"agree": 3, "disagree": 0}, "on_each_pair's_order": {"agree": 3, "disagree": 0}, "mean_difference": 33.3, "mean_absolute_difference_as_percent_of_the_mean_size": 5.0, "mean_absolute_difference_in_changes_between_members_as_percent_of_their_mean_size": 6.7}, "optB88-vdW against rev-vdW-DF2": {"on_each_member's_sign": {"agree": 3, "disagree": 0}, "on_each_pair's_order": {"agree": 3, "disagree": 0}, "mean_difference": 16.7, "mean_absolute_difference_as_percent_of_the_mean_size": 2.5, "mean_absolute_difference_in_changes_between_members_as_percent_of_their_mean_size": 6.7}, "RPBE against rev-vdW-DF2": {"on_each_member's_sign": {"agree": 2, "disagree": 0}, "on_each_pair's_order": {"agree": 1, "disagree": 0}, "mean_difference": 25.0, "mean_absolute_difference_as_percent_of_the_mean_size": 4.2, "mean_absolute_difference_in_changes_between_members_as_percent_of_their_mean_size": 16.7}}}, {"quantity": "the width of the film's window of self-limited growth up to 400 °C, in K (25 for each temperature in it)", "methods_and_checks": ["Our own mean-field simulations of thermal ALD on one face of the film, every 25 °C from 50 to 650 °C, with rate constants from plane-wave DFT: rev-vdW-DF2's structures and vibrations, and each functional's single points. Doses are 10 Pa of the precursor for 2 s and 100 Pa of each co-reactant for 10 s. optB88-vdW is close kin to rev-vdW-DF2, and RPBE has no dispersion, which can give a molecule a false barrier to landing. The model has only the film's own surface and buries free carbon only where a quantity says so, so it can miss the decomposition that ends a real window. It assumes that by-products never return, so that an uphill cycle can run, that a dose of Si or B limits itself, and that just one layer of a compound film can react in a cycle, and mixes freely. It also assumes that H and a co-reactant's own species don't crowd the precursor's, though in DFT's layers they do. Many windows rest on that, so a note gives rev-vdW-DF2's value with shared crowding where it differs. Each cycle has its own list of steps, whose choice can change a carbon-bearing precursor's growth hundreds of times, and decide whether there is any. A full layer can jam, since a step's products need their whole size in it, which can give a false lack of growth. Growth can be very sensitive to those sizes: making one residue 7% smaller cut one cycle's a hundredfold, and giving fragments that differ only in H their own sizes, in place of one, moved some onsets by over 200 K, in several functionals alike. Growth counts as the film's where it's near its composition, the precursor doesn't go on depositing with its residues, and no one foreign solid stays favoured, with over one atom a nm² of its foreign elements on the face, through all the doses (in unlimited growth, the precursor's) of the last cycle, or of most of the last ones where they swing. One usually is after some dose, so a real film may be impure. Growth doesn't count as self-limited where a longer dose of the precursor, or of a co-reactant with Al or Zn, was found to raise the deposit steeply, to several layers. All four functionals put every checked deposition from a halide, a carbonyl or RuO4 too far uphill, by about half of its enthalpy's mean size, so a lack of growth, or etching, may be false even where they agree. This model missed our pass mark against published processes (70% of each outcome right, and temperatures within 50 K, better than guessing their median and 75% in order). So did an earlier version, whose cases guided its changes. It ran at its own doses, on flat faces, and is fitted to no case, but wasn't built blind to any. Growth counted, self-limited or not, at any temperature that the paper tried, unless one foreign solid stayed favoured. The figures are rev-vdW-DF2's. Its new cases are too few for a pass. Of 6 processes that grew the metal, it grew it in 3, but all of those are just old cases with one more dose. In 6 that grew an oxide or a nitride, it grew no metal, but nothing else either. For 7 precursors, its temperatures of decomposition were a mean 219 K from the published ones (42% of the absolute temperature; +162 K with its sign), or 120 K (23%; +40 K) if their carbon can become graphite, against 85 K for guessing their median. Many of the published ones are only upper bounds, and one is disputed. On the old cases, which are no test of the changes, it grew the metal in 19 of the 24 that did (RPBE in 4, and rev-vdW-DF2 in 2 if every adsorbate crowds every other), and wrongly in 3 of the 11 that didn't. It was off by 78 K (16%; +58 K) in 18 lowest reported temperatures of growth, against 47 K for guessing, and by 267 K (50%; +255 K) in 8 of decomposition, or 126 K (24%; +37 K) with graphite, against 86 K. Temperatures outside 50 to 650 °C count as those ends, and without graphite 9 of the 15 precursors didn't decompose below 650 °C. Most of the processes that grew the metal burn the ligands of Ru, Rh or Ir, and none confirms the model's growth from a chloride, or of a silicide or an aluminide. The model also missed our pass mark on published processes for Co, Cu, Ni, Pt, W and four nitrides, with no silicide or aluminide among them. They were listed beforehand, but the model was then changed after runs on closely related cycles, and a few weren't calculated. In rev-vdW-DF2 it grew the metal in 13 of 15 that did (7 if every adsorbate crowds every other, and 4 in RPBE), though two of those were only a Cu precursor's own decomposition. The count stayed at 13 until more of nitrogen's steps were added, which made it 14, but that came after these results had been seen, so the gain is no test. It grew the metal in just 2 of 12 more that had been set aside as poorer tests. It grew a conducting nitride in 2 of 10 that did, and only from 450 °C. Of 28 that gave an oxide, another nitride or nothing, it wrongly grew the conductor in 11 (4 with that crowding), and nothing in 14. With O₂ or O₃ as the only co-reactant, all 12 processes of Co, Cu, Ni and W really gave oxides, but it gave the metal in 7. It was off by a mean 122 K (23% of the absolute temperature; +89 K with its sign) in 11 lowest reported temperatures of growth, most of all on the nitrides, against 79 K for guessing their median. In 11 temperatures of decomposition, many only bounds and none on Cu or Ni, it was off by 264 K (51%; +264 K), or 135 K (26%; +84 K) with graphite, against 66 K. Those figures count as 650 °C the 2 that didn't grow below that, and the 7 that didn't decompose (1 with graphite)."], "members": [{"member": "NiSi(010)", "note": "Any metal from the precursor by itself grows at this compound face's rates, though it would soon cover the face, so such growth may be false. As the precursor lands, a ligand already lets go of much of its hold on the metal, so its binding includes that, and its first barriers aren't those of the whole molecule. Whether a search finds such a form is partly chance, and can make similar precursors' binding differ by over 2 eV. The precursor's carbon has no sink in the model's main runs, so any that stays shuts the face, and limits the growth by assumption. A lack of deposition by the precursor alone, or a window's upper end, is therefore no sign that it's stable. In the other limit, if its carbon can also become graphite with no barrier, which may be too easy, the precursor alone first goes on depositing at 175 °C in rev-vdW-DF2. Only bare C atoms and chains become graphite, so any other fragments can jam the face, and delay that by over 100 K. Growth counts as self-limited at 300 to 325 and 425 to 475 °C in RPBE, though it's unlimited at a lower temperature. Only thresholds tell the two apart, so it may still rise in step with the dose. At 50 °C in rev-vdW-DF2, where no growth is given, Ni starts to deposit within 200 more cycles, though perhaps not as the pure film. A functional was run so long at one temperature at most, so growth may start late at others too. In rev-vdW-DF2 at 375 to 400 °C a dose converts or removes nearly all of the main solid in the one layer within reach, so with a deeper reach it might go on. Near or below the simulated amounts of Ni*, DFT's layers rebuild the face or react, so their saturation is unsure, and a real face may go on reacting.", "rev-vdW-DF2": 0.0, "r²SCAN+rVV10": 0.0, "optB88-vdW": 0.0, "RPBE": 0.0}, {"member": "NiSi(111)", "note": "The precursor's carbon has no sink in the model's main runs, so any that stays shuts the face, and limits the growth by assumption. A lack of deposition by the precursor alone, or a window's upper end, is therefore no sign that it's stable. In the other limit, if its carbon can also become graphite with no barrier, which may be too easy, the precursor alone still stops up to 650 °C in rev-vdW-DF2. Other residues, or fragments that don't reach bare C, can still shut the face, so that is no sign of stability either. ", "rev-vdW-DF2": 0.0, "r²SCAN+rVV10": 0.0, "optB88-vdW": 0.0, "RPBE": 0.0}, {"member": "NiSi₂(111)", "note": "Any metal from the precursor by itself grows at this compound face's rates, though it would soon cover the face, so such growth may be false. The precursor's carbon has no sink in the model's main runs, so any that stays shuts the face, and limits the growth by assumption. A lack of deposition by the precursor alone, or a window's upper end, is therefore no sign that it's stable. In the other limit, if its carbon can also become graphite with no barrier, which may be too easy, the precursor alone first goes on depositing at 550 °C in rev-vdW-DF2. Only bare C atoms and chains become graphite, so any other fragments can jam the face, and delay that by over 100 K. Near or below the simulated amounts of Cl*, DFT's layers rebuild the face or react, so their saturation is unsure, and a real face may go on reacting.", "rev-vdW-DF2": 0.0, "r²SCAN+rVV10": 0.0, "optB88-vdW": 0.0, "RPBE": 0.0}, {"member": "δ-Ni₂Si(100)", "note": "Any metal from the precursor by itself grows at this compound face's rates, though it would soon cover the face, so such growth may be false. As the precursor lands, a ligand already lets go of much of its hold on the metal, so its binding includes that, and its first barriers aren't those of the whole molecule. Whether a search finds such a form is partly chance, and can make similar precursors' binding differ by over 2 eV. The precursor's carbon has no sink in the model's main runs, so any that stays shuts the face, and limits the growth by assumption. A lack of deposition by the precursor alone, or a window's upper end, is therefore no sign that it's stable. In the other limit, if its carbon can also become graphite with no barrier, which may be too easy, the precursor alone first goes on depositing at 475 °C in rev-vdW-DF2. Only bare C atoms and chains become graphite, so any other fragments can jam the face, and delay that by over 100 K. ", "rev-vdW-DF2": 0.0, "r²SCAN+rVV10": 0.0, "optB88-vdW": 0.0, "RPBE": 0.0}], "agreement": {"margin": 25.0, "all methods but RPBE": {"on_each_member's_sign": {"agree": 0, "disagree": 0, "too_close_to_tell": 4}, "on_each_pair's_order": {"agree": 0, "disagree": 0, "too_close_to_tell": 6}}, "all methods": {"on_each_member's_sign": {"agree": 0, "disagree": 0, "too_close_to_tell": 4}, "on_each_pair's_order": {"agree": 0, "disagree": 0, "too_close_to_tell": 6}}, "r²SCAN+rVV10 against rev-vdW-DF2": {"on_each_member's_sign": {"agree": 0, "disagree": 0, "too_close_to_tell": 4}, "on_each_pair's_order": {"agree": 0, "disagree": 0, "too_close_to_tell": 6}, "mean_difference": 0.0, "mean_absolute_difference_as_percent_of_the_mean_size": null, "mean_absolute_difference_in_changes_between_members_as_percent_of_their_mean_size": null}, "optB88-vdW against rev-vdW-DF2": {"on_each_member's_sign": {"agree": 0, "disagree": 0, "too_close_to_tell": 4}, "on_each_pair's_order": {"agree": 0, "disagree": 0, "too_close_to_tell": 6}, "mean_difference": 0.0, "mean_absolute_difference_as_percent_of_the_mean_size": null, "mean_absolute_difference_in_changes_between_members_as_percent_of_their_mean_size": null}, "RPBE against rev-vdW-DF2": {"on_each_member's_sign": {"agree": 0, "disagree": 0, "too_close_to_tell": 4}, "on_each_pair's_order": {"agree": 0, "disagree": 0, "too_close_to_tell": 6}, "mean_difference": 0.0, "mean_absolute_difference_as_percent_of_the_mean_size": null, "mean_absolute_difference_in_changes_between_members_as_percent_of_their_mean_size": null}}}]}